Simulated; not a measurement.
{"series": "On oxides, SiF₄ hands one F to a metal atom, while the rest of it bonds to an O atom", "what_changes": "the surface", "about": "These values are gathered from the members' own records, and the series may have further members that aren't given here. A pair of members is compared in the methods that have both. The methods disagree on it if two put it in opposite orders, each by more than any stated margin, and it's otherwise too close to tell if one is within that margin. Signs are counted likewise. A percentage is null where the mean size is within the margin. Agreement between methods doesn't show that they're right.", "quantities": [{"quantity": "the barrier from the lowest earlier minimum on the surface to the saddle, in eV", "methods_and_checks": [{"for": ["amorphous SiO₂ with 1.4 free OH per nm²"], "about": "A model of a step in thermal atomic layer etching. Materials and reagents are varied systematically, so this pair needn't be a known or workable etch. A star marks what is bound to the surface. Each gas is the one written molecule, though some would condense or form dimers, as those of Al and Ga do strongly. Plane-wave PAW DFT on slabs in the DFT code, with no zero-point terms. A learned potential proposed the structures, r²SCAN+rVV10 converged them, and any other method is a single point on those. This sort of step hasn't been checked against measurements on surfaces. RPBE has no dispersion term, so can put a state that dispersion binds, as it does a large adsorbed molecule, far too high. The methods' agreement is therefore also counted without it. A value “on a cluster” is a hybrid's on the slab, corrected to the named method on a cluster that is cut from it, and so isn't independent of that hybrid's. A search with twice the effort and another seed led DFT to a highest saddle or a product over 0.1 eV lower in 8 of 28 repeated cases (by up to 1.19 eV), and to another sort of outcome in 3. On bare oxides alone, it found a lower one in 4 of 7. Products in which the halogen has also taken the site of one of the surface's O weren't sought, so the series leave out the few that turned up. "}, {"for": ["bare MgO(100)", "bare amorphous Al₂O₃", "bare amorphous HfO₂", "bare bixbyite In₂O₃(111)", "bare bixbyite Y₂O₃(111)", "bare monoclinic HfO₂(-111)", "bare monoclinic ZrO₂(-111)", "bare rutile SnO₂(110)", "bare rutile TiO₂(110)", "bare wurtzite ZnO(10-10)", "bare α-Al₂O₃(0001)", "bare α-MoO₃(010)", "bare β-Ga₂O₃(010)"], "about": "A model of a step in thermal atomic layer etching. Materials and reagents are varied systematically, so this pair needn't be a known or workable etch. A star marks what is bound to the surface. Each gas is the one written molecule, though some would condense or form dimers, as those of Al and Ga do strongly. Plane-wave PAW DFT on slabs in the DFT code, with no zero-point terms. A learned potential proposed the structures, r²SCAN+rVV10 converged them, and any other method is a single point on those. This sort of step hasn't been checked against measurements on surfaces. RPBE has no dispersion term, so can put a state that dispersion binds, as it does a large adsorbed molecule, far too high. The methods' agreement is therefore also counted without it. A search with twice the effort and another seed led DFT to a highest saddle or a product over 0.1 eV lower in 8 of 28 repeated cases (by up to 1.19 eV), and to another sort of outcome in 3. On bare oxides alone, it found a lower one in 4 of 7. Products in which the halogen has also taken the site of one of the surface's O weren't sought, so the series leave out the few that turned up. "}], "members": [{"member": "amorphous SiO₂ with 1.4 free OH per nm²", "note": "O* + SiF₄ → O–SiF₃* + F*. Si goes to a bridging O of the same Si atom. The reacting Si is in a strained three-membered ring, so it's probably more reactive than most of a silica surface. It's on the prepared surface, which can rebuild to a lower form. Its own record lists a doubt.", "r²SCAN+rVV10": 0.94, "CCSD(T) on a cluster": 1.16, "HSE06-D3(BJ)": 0.98, "rev-vdW-DF2": 0.95, "RPBE": 1.07, "ωB97M-V": 0.98}, {"member": "bare MgO(100)", "note": "O* + SiF₄ → O–SiF₃* + F*. Si goes to a bridging O of the same Mg atom. The Si–O bond is already made at the path's start, so its saddle is only a later part's, and an earlier one may lie higher. DFT also followed a path whose top lies 0.15 eV lower. Its path's highest saddle is another motion's."}, {"member": "bare amorphous Al₂O₃", "note": "O* + SiF₄ → O–SiF₃* + F*. Si goes to a bridging O of the same Al atom. The Si–O bond forms before the path's start. DFT relaxed the hovering gas straight into that adduct. Its path's highest saddle is another motion's."}, {"member": "bare amorphous HfO₂", "note": "O* + SiF₄ → O–SiF₃* + F*. Si goes to a bridging O that isn't bonded to that Hf atom. A path with no barrier was found."}, {"member": "bare bixbyite In₂O₃(111)", "note": "No reliable value was found."}, {"member": "bare bixbyite Y₂O₃(111)", "note": "No reliable value was found."}, {"member": "bare monoclinic HfO₂(-111)", "note": "O* + SiF₄ → O–SiF₃* + F*. Si goes to a bridging O of the same Hf atom. The Si–O bond is already made at the path's start, so its saddle is only a later part's, and an earlier one may lie higher. Its own record lists a doubt.", "r²SCAN+rVV10": 0.12, "HSE06-D3(BJ)": 0.11, "rev-vdW-DF2": 0.08, "RPBE": -0.02, "ωB97M-V": 0.13}, {"member": "bare monoclinic ZrO₂(-111)", "note": "O* + SiF₄ → O–SiF₃* + F*. Si goes to a bridging O of the same Zr atom. The Si–O bond is already made at the path's start, so its saddle is only a later part's, and an earlier one may lie higher. Its own record lists a doubt.", "r²SCAN+rVV10": 0.13, "HSE06-D3(BJ)": 0.11, "rev-vdW-DF2": 0.08, "RPBE": -0.02, "ωB97M-V": 0.12}, {"member": "bare rutile SnO₂(110)", "note": "O* + SiF₄ → O–SiF₃* + F*. Si goes to a bridging O that isn't bonded to that Sn atom. The Si–O bond forms before the path's start. Any barrier on the way into that adduct is unknown. Its own record lists a doubt.", "r²SCAN+rVV10": 0.01, "HSE06-D3(BJ)": 0.0, "rev-vdW-DF2": 0.0, "RPBE": 0.0, "ωB97M-V": 0.0}, {"member": "bare rutile TiO₂(110)", "note": "O* + SiF₄ → O–SiF₃* + F*. Si goes to a bridging O that isn't bonded to that Ti atom. Its own record lists a doubt.", "r²SCAN+rVV10": 0.38, "HSE06-D3(BJ)": 0.36, "rev-vdW-DF2": 0.41, "RPBE": 0.57, "ωB97M-V": 0.37}, {"member": "bare wurtzite ZnO(10-10)", "note": "O* + SiF₄ → O–SiF₃* + F*. Si goes to a bridging O that isn't bonded to that Zn atom. The Si–O bond is already made at the path's start, so its saddle is only a later part's, and an earlier one may lie higher. Its own record lists a doubt.", "r²SCAN+rVV10": 0.48, "HSE06-D3(BJ)": 0.55, "rev-vdW-DF2": 0.42, "RPBE": 0.37, "ωB97M-V": 0.47}, {"member": "bare α-Al₂O₃(0001)", "note": "O* + SiF₄ → O–SiF₃* + F*. Si goes to a bridging O that isn't bonded to that Al atom. Its own record lists a doubt. Its saddle is very loose, or another motion's.", "r²SCAN+rVV10": 0.43, "HSE06-D3(BJ)": 0.43, "rev-vdW-DF2": 0.36, "RPBE": 0.34, "ωB97M-V": 0.42}, {"member": "bare α-MoO₃(010)", "note": "O* + SiF₄ → O–SiF₃* + F*. Si goes to a terminal O of the same Mo atom. HSE06-D3(BJ) is less sure here. Its own record lists a doubt.", "r²SCAN+rVV10": 1.24, "HSE06-D3(BJ)": 1.41, "rev-vdW-DF2": 1.28, "RPBE": 1.65, "ωB97M-V": 1.39}, {"member": "bare β-Ga₂O₃(010)", "note": "O* + SiF₄ → O–SiF₃* + F*. Si goes to a bridging O of the same Ga atom. The Si–O bond is already made at the path's start, so its saddle is only a later part's, and an earlier one may lie higher. It's on the prepared surface, which can rebuild to a lower form. Its own record lists a doubt. In the adsorbed complex, from which the barrier counts, the gas is bonded to Ga105, Ga108, O118 and O119 and not to the reacting site. In r²SCAN+rVV10 0.13 eV of that value (45%) is its move from there to the path's start.", "r²SCAN+rVV10": 0.29, "HSE06-D3(BJ)": 0.31, "rev-vdW-DF2": 0.22, "RPBE": 0.12, "ωB97M-V": 0.27}], "agreement": {"margin": 0.03, "all methods but CCSD(T) on a cluster and RPBE": {"on_each_member's_sign": {"agree": 8, "disagree": 0, "too_close_to_tell": 1}, "on_each_pair's_order": {"agree": 33, "disagree": 1, "too_close_to_tell": 2}}, "all methods": {"on_each_member's_sign": {"agree": 6, "disagree": 0, "too_close_to_tell": 3}, "on_each_pair's_order": {"agree": 30, "disagree": 2, "too_close_to_tell": 4}}, "HSE06-D3(BJ) against r²SCAN+rVV10": {"on_each_member's_sign": {"agree": 8, "disagree": 0, "too_close_to_tell": 1}, "on_each_pair's_order": {"agree": 35, "disagree": 0, "too_close_to_tell": 1}, "mean_difference": 0.0267, "mean_absolute_difference_as_percent_of_the_mean_size": 9.0, "mean_absolute_difference_in_changes_between_members_as_percent_of_their_mean_size": 14.1}, "rev-vdW-DF2 against r²SCAN+rVV10": {"on_each_member's_sign": {"agree": 8, "disagree": 0, "too_close_to_tell": 1}, "on_each_pair's_order": {"agree": 33, "disagree": 1, "too_close_to_tell": 2}, "mean_difference": -0.0244, "mean_absolute_difference_as_percent_of_the_mean_size": 9.5, "mean_absolute_difference_in_changes_between_members_as_percent_of_their_mean_size": 11.2}, "ωB97M-V against r²SCAN+rVV10": {"on_each_member's_sign": {"agree": 8, "disagree": 0, "too_close_to_tell": 1}, "on_each_pair's_order": {"agree": 35, "disagree": 0, "too_close_to_tell": 1}, "mean_difference": 0.0144, "mean_absolute_difference_as_percent_of_the_mean_size": 6.7, "mean_absolute_difference_in_changes_between_members_as_percent_of_their_mean_size": 10.6}, "RPBE against r²SCAN+rVV10": {"on_each_member's_sign": {"agree": 6, "disagree": 0, "too_close_to_tell": 3}, "on_each_pair's_order": {"agree": 30, "disagree": 2, "too_close_to_tell": 4}, "mean_difference": 0.00667, "mean_absolute_difference_as_percent_of_the_mean_size": 34.8, "mean_absolute_difference_in_changes_between_members_as_percent_of_their_mean_size": 48.4}}}, {"quantity": "the largest rise on the whole way from the reactants to the products, any desorption included, in eV", "methods_and_checks": [{"for": ["amorphous SiO₂ with 1.4 free OH per nm²"], "about": "A model of a step in thermal atomic layer etching. Materials and reagents are varied systematically, so this pair needn't be a known or workable etch. A star marks what is bound to the surface. Each gas is the one written molecule, though some would condense or form dimers, as those of Al and Ga do strongly. Plane-wave PAW DFT on slabs in the DFT code, with no zero-point terms. A learned potential proposed the structures, r²SCAN+rVV10 converged them, and any other method is a single point on those. This sort of step hasn't been checked against measurements on surfaces. RPBE has no dispersion term, so can put a state that dispersion binds, as it does a large adsorbed molecule, far too high. The methods' agreement is therefore also counted without it. A value “on a cluster” is a hybrid's on the slab, corrected to the named method on a cluster that is cut from it, and so isn't independent of that hybrid's. A search with twice the effort and another seed led DFT to a highest saddle or a product over 0.1 eV lower in 8 of 28 repeated cases (by up to 1.19 eV), and to another sort of outcome in 3. On bare oxides alone, it found a lower one in 4 of 7. Products in which the halogen has also taken the site of one of the surface's O weren't sought, so the series leave out the few that turned up. "}, {"for": ["bare MgO(100)", "bare amorphous Al₂O₃", "bare amorphous HfO₂", "bare bixbyite In₂O₃(111)", "bare bixbyite Y₂O₃(111)", "bare monoclinic HfO₂(-111)", "bare monoclinic ZrO₂(-111)", "bare rutile SnO₂(110)", "bare rutile TiO₂(110)", "bare wurtzite ZnO(10-10)", "bare α-Al₂O₃(0001)", "bare α-MoO₃(010)", "bare β-Ga₂O₃(010)"], "about": "A model of a step in thermal atomic layer etching. Materials and reagents are varied systematically, so this pair needn't be a known or workable etch. A star marks what is bound to the surface. Each gas is the one written molecule, though some would condense or form dimers, as those of Al and Ga do strongly. Plane-wave PAW DFT on slabs in the DFT code, with no zero-point terms. A learned potential proposed the structures, r²SCAN+rVV10 converged them, and any other method is a single point on those. This sort of step hasn't been checked against measurements on surfaces. RPBE has no dispersion term, so can put a state that dispersion binds, as it does a large adsorbed molecule, far too high. The methods' agreement is therefore also counted without it. A search with twice the effort and another seed led DFT to a highest saddle or a product over 0.1 eV lower in 8 of 28 repeated cases (by up to 1.19 eV), and to another sort of outcome in 3. On bare oxides alone, it found a lower one in 4 of 7. Products in which the halogen has also taken the site of one of the surface's O weren't sought, so the series leave out the few that turned up. "}], "members": [{"member": "amorphous SiO₂ with 1.4 free OH per nm²", "note": "O* + SiF₄ → O–SiF₃* + F*. Si goes to a bridging O of the same Si atom. The reacting Si is in a strained three-membered ring, so it's probably more reactive than most of a silica surface. It's on the prepared surface, which can rebuild to a lower form. Its own record lists a doubt.", "r²SCAN+rVV10": 0.94, "CCSD(T) on a cluster": 1.16, "HSE06-D3(BJ)": 0.98, "rev-vdW-DF2": 0.95, "RPBE": 1.45, "ωB97M-V": 0.98}, {"member": "bare MgO(100)", "note": "O* + SiF₄ → O–SiF₃* + F*. Si goes to a bridging O of the same Mg atom. The Si–O bond is already made at the path's start, so its saddle is only a later part's, and an earlier one may lie higher. DFT also followed a path whose top lies 0.15 eV lower. Its path's highest saddle is another motion's."}, {"member": "bare amorphous Al₂O₃", "note": "O* + SiF₄ → O–SiF₃* + F*. Si goes to a bridging O of the same Al atom. The Si–O bond forms before the path's start. DFT relaxed the hovering gas straight into that adduct. Its path's highest saddle is another motion's."}, {"member": "bare amorphous HfO₂", "note": "O* + SiF₄ → O–SiF₃* + F*. Si goes to a bridging O that isn't bonded to that Hf atom. A path with no barrier was found. The rise from the adsorbed complex is unknown."}, {"member": "bare bixbyite In₂O₃(111)", "note": "No reliable value was found."}, {"member": "bare bixbyite Y₂O₃(111)", "note": "No reliable value was found."}, {"member": "bare monoclinic HfO₂(-111)", "note": "O* + SiF₄ → O–SiF₃* + F*. Si goes to a bridging O of the same Hf atom. The Si–O bond is already made at the path's start, so its saddle is only a later part's, and an earlier one may lie higher. Its own record lists a doubt.", "r²SCAN+rVV10": 0.12, "HSE06-D3(BJ)": 0.11, "rev-vdW-DF2": 0.08, "RPBE": -0.02, "ωB97M-V": 0.13}, {"member": "bare monoclinic ZrO₂(-111)", "note": "O* + SiF₄ → O–SiF₃* + F*. Si goes to a bridging O of the same Zr atom. The Si–O bond is already made at the path's start, so its saddle is only a later part's, and an earlier one may lie higher. Its own record lists a doubt.", "r²SCAN+rVV10": 0.13, "HSE06-D3(BJ)": 0.11, "rev-vdW-DF2": 0.08, "RPBE": -0.02, "ωB97M-V": 0.12}, {"member": "bare rutile SnO₂(110)", "note": "O* + SiF₄ → O–SiF₃* + F*. Si goes to a bridging O that isn't bonded to that Sn atom. The Si–O bond forms before the path's start. Any barrier on the way into that adduct is unknown. Its own record lists a doubt.", "r²SCAN+rVV10": 0.01, "HSE06-D3(BJ)": 0.0, "rev-vdW-DF2": 0.0, "RPBE": 0.25, "ωB97M-V": 0.0}, {"member": "bare rutile TiO₂(110)", "note": "O* + SiF₄ → O–SiF₃* + F*. Si goes to a bridging O that isn't bonded to that Ti atom. Its own record lists a doubt.", "r²SCAN+rVV10": 0.38, "HSE06-D3(BJ)": 0.36, "rev-vdW-DF2": 0.41, "RPBE": 0.83, "ωB97M-V": 0.37}, {"member": "bare wurtzite ZnO(10-10)", "note": "O* + SiF₄ → O–SiF₃* + F*. Si goes to a bridging O that isn't bonded to that Zn atom. The Si–O bond is already made at the path's start, so its saddle is only a later part's, and an earlier one may lie higher. Its own record lists a doubt.", "r²SCAN+rVV10": 0.48, "HSE06-D3(BJ)": 0.55, "rev-vdW-DF2": 0.42, "RPBE": 0.37, "ωB97M-V": 0.47}, {"member": "bare α-Al₂O₃(0001)", "note": "O* + SiF₄ → O–SiF₃* + F*. Si goes to a bridging O that isn't bonded to that Al atom. Its own record lists a doubt. Its saddle is very loose, or another motion's.", "r²SCAN+rVV10": 0.43, "HSE06-D3(BJ)": 0.43, "rev-vdW-DF2": 0.36, "RPBE": 0.34, "ωB97M-V": 0.42}, {"member": "bare α-MoO₃(010)", "note": "O* + SiF₄ → O–SiF₃* + F*. Si goes to a terminal O of the same Mo atom. HSE06-D3(BJ) is less sure here. Its own record lists a doubt.", "r²SCAN+rVV10": 1.24, "HSE06-D3(BJ)": 1.41, "rev-vdW-DF2": 1.28, "RPBE": 1.95, "ωB97M-V": 1.39}, {"member": "bare β-Ga₂O₃(010)", "note": "O* + SiF₄ → O–SiF₃* + F*. Si goes to a bridging O of the same Ga atom. The Si–O bond is already made at the path's start, so its saddle is only a later part's, and an earlier one may lie higher. It's on the prepared surface, which can rebuild to a lower form. Its own record lists a doubt. In the adsorbed complex, from which the barrier counts, the gas is bonded to Ga105, Ga108, O118 and O119 and not to the reacting site. In r²SCAN+rVV10 0.13 eV of that value (45%) is its move from there to the path's start.", "r²SCAN+rVV10": 0.29, "HSE06-D3(BJ)": 0.31, "rev-vdW-DF2": 0.22, "RPBE": 0.12, "ωB97M-V": 0.27}], "agreement": {"margin": 0.03, "all methods but CCSD(T) on a cluster and RPBE": {"on_each_member's_sign": {"agree": 8, "disagree": 0, "too_close_to_tell": 1}, "on_each_pair's_order": {"agree": 33, "disagree": 1, "too_close_to_tell": 2}}, "all methods": {"on_each_member's_sign": {"agree": 6, "disagree": 0, "too_close_to_tell": 3}, "on_each_pair's_order": {"agree": 29, "disagree": 5, "too_close_to_tell": 2}}, "HSE06-D3(BJ) against r²SCAN+rVV10": {"on_each_member's_sign": {"agree": 8, "disagree": 0, "too_close_to_tell": 1}, "on_each_pair's_order": {"agree": 35, "disagree": 0, "too_close_to_tell": 1}, "mean_difference": 0.0267, "mean_absolute_difference_as_percent_of_the_mean_size": 9.0, "mean_absolute_difference_in_changes_between_members_as_percent_of_their_mean_size": 14.1}, "rev-vdW-DF2 against r²SCAN+rVV10": {"on_each_member's_sign": {"agree": 8, "disagree": 0, "too_close_to_tell": 1}, "on_each_pair's_order": {"agree": 33, "disagree": 1, "too_close_to_tell": 2}, "mean_difference": -0.0244, "mean_absolute_difference_as_percent_of_the_mean_size": 9.5, "mean_absolute_difference_in_changes_between_members_as_percent_of_their_mean_size": 11.2}, "ωB97M-V against r²SCAN+rVV10": {"on_each_member's_sign": {"agree": 8, "disagree": 0, "too_close_to_tell": 1}, "on_each_pair's_order": {"agree": 35, "disagree": 0, "too_close_to_tell": 1}, "mean_difference": 0.0144, "mean_absolute_difference_as_percent_of_the_mean_size": 6.7, "mean_absolute_difference_in_changes_between_members_as_percent_of_their_mean_size": 10.6}, "RPBE against r²SCAN+rVV10": {"on_each_member's_sign": {"agree": 6, "disagree": 0, "too_close_to_tell": 3}, "on_each_pair's_order": {"agree": 29, "disagree": 5, "too_close_to_tell": 2}, "mean_difference": 0.139, "mean_absolute_difference_as_percent_of_the_mean_size": 63.9, "mean_absolute_difference_in_changes_between_members_as_percent_of_their_mean_size": 85.5}}}, {"quantity": "the saddle's energy from the gas, in eV", "methods_and_checks": [{"for": ["amorphous SiO₂ with 1.4 free OH per nm²"], "about": "A model of a step in thermal atomic layer etching. Materials and reagents are varied systematically, so this pair needn't be a known or workable etch. A star marks what is bound to the surface. Each gas is the one written molecule, though some would condense or form dimers, as those of Al and Ga do strongly. Plane-wave PAW DFT on slabs in the DFT code, with no zero-point terms. A learned potential proposed the structures, r²SCAN+rVV10 converged them, and any other method is a single point on those. This sort of step hasn't been checked against measurements on surfaces. RPBE has no dispersion term, so can put a state that dispersion binds, as it does a large adsorbed molecule, far too high. The methods' agreement is therefore also counted without it. A value “on a cluster” is a hybrid's on the slab, corrected to the named method on a cluster that is cut from it, and so isn't independent of that hybrid's. A search with twice the effort and another seed led DFT to a highest saddle or a product over 0.1 eV lower in 8 of 28 repeated cases (by up to 1.19 eV), and to another sort of outcome in 3. On bare oxides alone, it found a lower one in 4 of 7. Products in which the halogen has also taken the site of one of the surface's O weren't sought, so the series leave out the few that turned up. "}, {"for": ["bare MgO(100)", "bare amorphous Al₂O₃", "bare amorphous HfO₂", "bare bixbyite In₂O₃(111)", "bare bixbyite Y₂O₃(111)", "bare monoclinic HfO₂(-111)", "bare monoclinic ZrO₂(-111)", "bare rutile SnO₂(110)", "bare rutile TiO₂(110)", "bare wurtzite ZnO(10-10)", "bare α-Al₂O₃(0001)", "bare α-MoO₃(010)", "bare β-Ga₂O₃(010)"], "about": "A model of a step in thermal atomic layer etching. Materials and reagents are varied systematically, so this pair needn't be a known or workable etch. A star marks what is bound to the surface. Each gas is the one written molecule, though some would condense or form dimers, as those of Al and Ga do strongly. Plane-wave PAW DFT on slabs in the DFT code, with no zero-point terms. A learned potential proposed the structures, r²SCAN+rVV10 converged them, and any other method is a single point on those. This sort of step hasn't been checked against measurements on surfaces. RPBE has no dispersion term, so can put a state that dispersion binds, as it does a large adsorbed molecule, far too high. The methods' agreement is therefore also counted without it. A search with twice the effort and another seed led DFT to a highest saddle or a product over 0.1 eV lower in 8 of 28 repeated cases (by up to 1.19 eV), and to another sort of outcome in 3. On bare oxides alone, it found a lower one in 4 of 7. Products in which the halogen has also taken the site of one of the surface's O weren't sought, so the series leave out the few that turned up. "}], "members": [{"member": "amorphous SiO₂ with 1.4 free OH per nm²", "note": "O* + SiF₄ → O–SiF₃* + F*. Si goes to a bridging O of the same Si atom. The reacting Si is in a strained three-membered ring, so it's probably more reactive than most of a silica surface. It's on the prepared surface, which can rebuild to a lower form. Its own record lists a doubt.", "r²SCAN+rVV10": 0.41, "CCSD(T) on a cluster": 0.68, "HSE06-D3(BJ)": 0.54, "rev-vdW-DF2": 0.62, "RPBE": 1.45, "ωB97M-V": 0.48}, {"member": "bare MgO(100)", "note": "O* + SiF₄ → O–SiF₃* + F*. Si goes to a bridging O of the same Mg atom. The Si–O bond is already made at the path's start, so its saddle is only a later part's, and an earlier one may lie higher. DFT also followed a path whose top lies 0.15 eV lower. Its path's highest saddle is another motion's."}, {"member": "bare amorphous Al₂O₃", "note": "O* + SiF₄ → O–SiF₃* + F*. Si goes to a bridging O of the same Al atom. The Si–O bond forms before the path's start. DFT relaxed the hovering gas straight into that adduct. Its path's highest saddle is another motion's."}, {"member": "bare amorphous HfO₂", "note": "O* + SiF₄ → O–SiF₃* + F*. Si goes to a bridging O that isn't bonded to that Hf atom. A path with no barrier was found."}, {"member": "bare bixbyite In₂O₃(111)", "note": "No reliable value was found."}, {"member": "bare bixbyite Y₂O₃(111)", "note": "No reliable value was found."}, {"member": "bare monoclinic HfO₂(-111)", "note": "O* + SiF₄ → O–SiF₃* + F*. Si goes to a bridging O of the same Hf atom. The Si–O bond is already made at the path's start, so its saddle is only a later part's, and an earlier one may lie higher. Its own record lists a doubt.", "r²SCAN+rVV10": -1.95, "HSE06-D3(BJ)": -1.89, "rev-vdW-DF2": -1.53, "RPBE": -0.5, "ωB97M-V": -2.0}, {"member": "bare monoclinic ZrO₂(-111)", "note": "O* + SiF₄ → O–SiF₃* + F*. Si goes to a bridging O of the same Zr atom. The Si–O bond is already made at the path's start, so its saddle is only a later part's, and an earlier one may lie higher. Its own record lists a doubt.", "r²SCAN+rVV10": -1.87, "HSE06-D3(BJ)": -1.86, "rev-vdW-DF2": -1.5, "RPBE": -0.48, "ωB97M-V": -1.96}, {"member": "bare rutile SnO₂(110)", "note": "O* + SiF₄ → O–SiF₃* + F*. Si goes to a bridging O that isn't bonded to that Sn atom. The Si–O bond forms before the path's start. Any barrier on the way into that adduct is unknown. Its own record lists a doubt.", "r²SCAN+rVV10": -0.97, "HSE06-D3(BJ)": -0.89, "rev-vdW-DF2": -0.6, "RPBE": 0.24, "ωB97M-V": -1.0}, {"member": "bare rutile TiO₂(110)", "note": "O* + SiF₄ → O–SiF₃* + F*. Si goes to a bridging O that isn't bonded to that Ti atom. Its own record lists a doubt.", "r²SCAN+rVV10": -0.33, "HSE06-D3(BJ)": -0.29, "rev-vdW-DF2": -0.07, "RPBE": 0.83, "ωB97M-V": -0.31}, {"member": "bare wurtzite ZnO(10-10)", "note": "O* + SiF₄ → O–SiF₃* + F*. Si goes to a bridging O that isn't bonded to that Zn atom. The Si–O bond is already made at the path's start, so its saddle is only a later part's, and an earlier one may lie higher. Its own record lists a doubt.", "r²SCAN+rVV10": -1.43, "HSE06-D3(BJ)": -1.37, "rev-vdW-DF2": -1.09, "RPBE": -0.36, "ωB97M-V": -1.52}, {"member": "bare α-Al₂O₃(0001)", "note": "O* + SiF₄ → O–SiF₃* + F*. Si goes to a bridging O that isn't bonded to that Al atom. Its own record lists a doubt. Its saddle is very loose, or another motion's.", "r²SCAN+rVV10": -1.87, "HSE06-D3(BJ)": -1.77, "rev-vdW-DF2": -1.65, "RPBE": -0.86, "ωB97M-V": -1.84}, {"member": "bare α-MoO₃(010)", "note": "O* + SiF₄ → O–SiF₃* + F*. Si goes to a terminal O of the same Mo atom. HSE06-D3(BJ) is less sure here. Its own record lists a doubt.", "r²SCAN+rVV10": 0.91, "HSE06-D3(BJ)": 1.16, "rev-vdW-DF2": 1.1, "RPBE": 1.95, "ωB97M-V": 1.1}, {"member": "bare β-Ga₂O₃(010)", "note": "O* + SiF₄ → O–SiF₃* + F*. Si goes to a bridging O of the same Ga atom. The Si–O bond is already made at the path's start, so its saddle is only a later part's, and an earlier one may lie higher. It's on the prepared surface, which can rebuild to a lower form. Its own record lists a doubt.", "r²SCAN+rVV10": -1.97, "HSE06-D3(BJ)": -1.84, "rev-vdW-DF2": -1.46, "RPBE": -0.44, "ωB97M-V": -1.98}], "agreement": {"margin": 0.03, "all methods but CCSD(T) on a cluster and RPBE": {"on_each_member's_sign": {"agree": 9, "disagree": 0}, "on_each_pair's_order": {"agree": 30, "disagree": 4, "too_close_to_tell": 2}}, "all methods": {"on_each_member's_sign": {"agree": 7, "disagree": 2}, "on_each_pair's_order": {"agree": 30, "disagree": 4, "too_close_to_tell": 2}}, "HSE06-D3(BJ) against r²SCAN+rVV10": {"on_each_member's_sign": {"agree": 9, "disagree": 0}, "on_each_pair's_order": {"agree": 32, "disagree": 0, "too_close_to_tell": 4}, "mean_difference": 0.0956, "mean_absolute_difference_as_percent_of_the_mean_size": 7.3, "mean_absolute_difference_in_changes_between_members_as_percent_of_their_mean_size": 6.2}, "rev-vdW-DF2 against r²SCAN+rVV10": {"on_each_member's_sign": {"agree": 9, "disagree": 0}, "on_each_pair's_order": {"agree": 30, "disagree": 3, "too_close_to_tell": 3}, "mean_difference": 0.321, "mean_absolute_difference_as_percent_of_the_mean_size": 24.7, "mean_absolute_difference_in_changes_between_members_as_percent_of_their_mean_size": 10.3}, "ωB97M-V against r²SCAN+rVV10": {"on_each_member's_sign": {"agree": 9, "disagree": 0}, "on_each_pair's_order": {"agree": 33, "disagree": 0, "too_close_to_tell": 3}, "mean_difference": 0.00444, "mean_absolute_difference_as_percent_of_the_mean_size": 5.0, "mean_absolute_difference_in_changes_between_members_as_percent_of_their_mean_size": 8.0}, "RPBE against r²SCAN+rVV10": {"on_each_member's_sign": {"agree": 7, "disagree": 2}, "on_each_pair's_order": {"agree": 30, "disagree": 3, "too_close_to_tell": 3}, "mean_difference": 1.21, "mean_absolute_difference_as_percent_of_the_mean_size": 93.1, "mean_absolute_difference_in_changes_between_members_as_percent_of_their_mean_size": 18.4}}}, {"quantity": "the adsorption energy, in eV", "methods_and_checks": [{"for": ["amorphous SiO₂ with 1.4 free OH per nm²"], "about": "A model of a step in thermal atomic layer etching. Materials and reagents are varied systematically, so this pair needn't be a known or workable etch. A star marks what is bound to the surface. Each gas is the one written molecule, though some would condense or form dimers, as those of Al and Ga do strongly. Plane-wave PAW DFT on slabs in the DFT code, with no zero-point terms. A learned potential proposed the structures, r²SCAN+rVV10 converged them, and any other method is a single point on those. This sort of step hasn't been checked against measurements on surfaces. RPBE has no dispersion term, so can put a state that dispersion binds, as it does a large adsorbed molecule, far too high. The methods' agreement is therefore also counted without it. A value “on a cluster” is a hybrid's on the slab, corrected to the named method on a cluster that is cut from it, and so isn't independent of that hybrid's. A search with twice the effort and another seed led DFT to a highest saddle or a product over 0.1 eV lower in 8 of 28 repeated cases (by up to 1.19 eV), and to another sort of outcome in 3. On bare oxides alone, it found a lower one in 4 of 7. Products in which the halogen has also taken the site of one of the surface's O weren't sought, so the series leave out the few that turned up. "}, {"for": ["bare MgO(100)", "bare amorphous Al₂O₃", "bare amorphous HfO₂", "bare bixbyite In₂O₃(111)", "bare bixbyite Y₂O₃(111)", "bare monoclinic HfO₂(-111)", "bare monoclinic ZrO₂(-111)", "bare rutile SnO₂(110)", "bare rutile TiO₂(110)", "bare wurtzite ZnO(10-10)", "bare α-Al₂O₃(0001)", "bare α-MoO₃(010)", "bare β-Ga₂O₃(010)"], "about": "A model of a step in thermal atomic layer etching. Materials and reagents are varied systematically, so this pair needn't be a known or workable etch. A star marks what is bound to the surface. Each gas is the one written molecule, though some would condense or form dimers, as those of Al and Ga do strongly. Plane-wave PAW DFT on slabs in the DFT code, with no zero-point terms. A learned potential proposed the structures, r²SCAN+rVV10 converged them, and any other method is a single point on those. This sort of step hasn't been checked against measurements on surfaces. RPBE has no dispersion term, so can put a state that dispersion binds, as it does a large adsorbed molecule, far too high. The methods' agreement is therefore also counted without it. A search with twice the effort and another seed led DFT to a highest saddle or a product over 0.1 eV lower in 8 of 28 repeated cases (by up to 1.19 eV), and to another sort of outcome in 3. On bare oxides alone, it found a lower one in 4 of 7. Products in which the halogen has also taken the site of one of the surface's O weren't sought, so the series leave out the few that turned up. "}], "members": [{"member": "amorphous SiO₂ with 1.4 free OH per nm²", "note": "O* + SiF₄ → O–SiF₃* + F*. The reacting Si is in a strained three-membered ring, so it's probably more reactive than most of a silica surface. It's on the prepared surface, which can rebuild to a lower form. Its own record lists a doubt.", "r²SCAN+rVV10": -0.53, "CCSD(T) on a cluster": -0.48, "HSE06-D3(BJ)": -0.43, "rev-vdW-DF2": -0.33, "RPBE": 0.38, "ωB97M-V": -0.5}, {"member": "bare MgO(100)", "note": "O* + SiF₄ → O–SiF₃* + F*. The gas is bound as an adduct, by its Si to the surface's O. Its own record lists a doubt.", "r²SCAN+rVV10": -1.94, "HSE06-D3(BJ)": -2.0, "rev-vdW-DF2": -1.49, "RPBE": -0.53, "ωB97M-V": -1.88}, {"member": "bare amorphous Al₂O₃", "note": "O* + SiF₄ → O–SiF₃* + F*. The gas is bound as an adduct, by its Si to the surface's O. A ligand has all but passed to the surface. Its own record lists a doubt.", "r²SCAN+rVV10": -2.14, "HSE06-D3(BJ)": -2.08, "rev-vdW-DF2": -1.81, "RPBE": -1.13, "ωB97M-V": -2.08}, {"member": "bare amorphous HfO₂", "note": "O* + SiF₄ → O–SiF₃* + F*. The gas is bound as an adduct, by its Si to the surface's O. A ligand has all but passed to the surface. Its own record lists a doubt.", "r²SCAN+rVV10": -2.43, "HSE06-D3(BJ)": -2.37, "rev-vdW-DF2": -2.02, "RPBE": -1.09, "ωB97M-V": -2.49}, {"member": "bare bixbyite In₂O₃(111)", "note": "O* + SiF₄ → O–SiF₃* + F*. The gas is bound as an adduct, by its Si to the surface's O. The ligand lands beside the reacting atom. Its own record lists a doubt.", "r²SCAN+rVV10": -1.58, "HSE06-D3(BJ)": -1.54, "rev-vdW-DF2": -1.04, "RPBE": -0.09, "ωB97M-V": -1.66}, {"member": "bare bixbyite Y₂O₃(111)", "note": "O* + SiF₄ → O–SiF₃* + F*. The gas is bound as an adduct, by its Si to the surface's O. The ligand lands beside the reacting atom. Its own record lists a doubt.", "r²SCAN+rVV10": -2.46, "HSE06-D3(BJ)": -2.49, "rev-vdW-DF2": -2.11, "RPBE": -1.36, "ωB97M-V": -2.51}, {"member": "bare monoclinic HfO₂(-111)", "note": "O* + SiF₄ → O–SiF₃* + F*. The gas is bound as an adduct, by its Si to the surface's O. Its own record lists a doubt.", "r²SCAN+rVV10": -2.07, "HSE06-D3(BJ)": -2.0, "rev-vdW-DF2": -1.61, "RPBE": -0.49, "ωB97M-V": -2.14}, {"member": "bare monoclinic ZrO₂(-111)", "note": "O* + SiF₄ → O–SiF₃* + F*. The gas is bound as an adduct, by its Si to the surface's O. Its own record lists a doubt.", "r²SCAN+rVV10": -2.0, "HSE06-D3(BJ)": -1.97, "rev-vdW-DF2": -1.58, "RPBE": -0.46, "ωB97M-V": -2.09}, {"member": "bare rutile SnO₂(110)", "note": "O* + SiF₄ → O–SiF₃* + F*. The gas is bound as an adduct, by its Si to the surface's O. Its own record lists a doubt.", "r²SCAN+rVV10": -0.98, "HSE06-D3(BJ)": -0.9, "rev-vdW-DF2": -0.6, "RPBE": 0.25, "ωB97M-V": -1.0}, {"member": "bare rutile TiO₂(110)", "note": "O* + SiF₄ → O–SiF₃* + F*. Its own record lists a doubt.", "r²SCAN+rVV10": -0.71, "HSE06-D3(BJ)": -0.66, "rev-vdW-DF2": -0.48, "RPBE": 0.26, "ωB97M-V": -0.69}, {"member": "bare wurtzite ZnO(10-10)", "note": "O* + SiF₄ → O–SiF₃* + F*. The gas is bound as an adduct, by its Si to the surface's O. Its own record lists a doubt.", "r²SCAN+rVV10": -1.91, "HSE06-D3(BJ)": -1.92, "rev-vdW-DF2": -1.51, "RPBE": -0.73, "ωB97M-V": -1.99}, {"member": "bare α-Al₂O₃(0001)", "note": "O* + SiF₄ → O–SiF₃* + F*. The gas is bound as an adduct, by its Si to the surface's O. A ligand has all but passed to the surface. Its own record lists a doubt.", "r²SCAN+rVV10": -2.3, "HSE06-D3(BJ)": -2.2, "rev-vdW-DF2": -2.01, "RPBE": -1.2, "ωB97M-V": -2.25}, {"member": "bare α-MoO₃(010)", "note": "O* + SiF₄ → O–SiF₃* + F*. HSE06-D3(BJ) is less sure here. Its own record lists a doubt.", "r²SCAN+rVV10": -0.32, "HSE06-D3(BJ)": -0.25, "rev-vdW-DF2": -0.18, "RPBE": 0.3, "ωB97M-V": -0.29}, {"member": "bare β-Ga₂O₃(010)", "note": "O* + SiF₄ → O–SiF₃* + F*. The gas is bound as an adduct, by its Si to the surface's O. It's on the prepared surface, which can rebuild to a lower form. Its own record lists a doubt.", "r²SCAN+rVV10": -2.26, "HSE06-D3(BJ)": -2.15, "rev-vdW-DF2": -1.68, "RPBE": -0.57, "ωB97M-V": -2.25}], "agreement": {"margin": 0.03, "all methods but CCSD(T) on a cluster and RPBE": {"on_each_member's_sign": {"agree": 14, "disagree": 0}, "on_each_pair's_order": {"agree": 81, "disagree": 3, "too_close_to_tell": 7}}, "all methods": {"on_each_member's_sign": {"agree": 10, "disagree": 4}, "on_each_pair's_order": {"agree": 75, "disagree": 11, "too_close_to_tell": 5}}, "HSE06-D3(BJ) against r²SCAN+rVV10": {"on_each_member's_sign": {"agree": 14, "disagree": 0}, "on_each_pair's_order": {"agree": 86, "disagree": 0, "too_close_to_tell": 5}, "mean_difference": 0.0479, "mean_absolute_difference_as_percent_of_the_mean_size": 3.7, "mean_absolute_difference_in_changes_between_members_as_percent_of_their_mean_size": 6.9}, "rev-vdW-DF2 against r²SCAN+rVV10": {"on_each_member's_sign": {"agree": 14, "disagree": 0}, "on_each_pair's_order": {"agree": 86, "disagree": 1, "too_close_to_tell": 4}, "mean_difference": 0.37, "mean_absolute_difference_as_percent_of_the_mean_size": 21.9, "mean_absolute_difference_in_changes_between_members_as_percent_of_their_mean_size": 17.7}, "ωB97M-V against r²SCAN+rVV10": {"on_each_member's_sign": {"agree": 14, "disagree": 0}, "on_each_pair's_order": {"agree": 86, "disagree": 1, "too_close_to_tell": 4}, "mean_difference": -0.0136, "mean_absolute_difference_as_percent_of_the_mean_size": 3.0, "mean_absolute_difference_in_changes_between_members_as_percent_of_their_mean_size": 8.0}, "RPBE against r²SCAN+rVV10": {"on_each_member's_sign": {"agree": 10, "disagree": 4}, "on_each_pair's_order": {"agree": 78, "disagree": 9, "too_close_to_tell": 4}, "mean_difference": 1.23, "mean_absolute_difference_as_percent_of_the_mean_size": 72.7, "mean_absolute_difference_in_changes_between_members_as_percent_of_their_mean_size": 42.6}}}, {"quantity": "the reaction energy, in eV", "methods_and_checks": [{"for": ["amorphous SiO₂ with 1.4 free OH per nm²"], "about": "A model of a step in thermal atomic layer etching. Materials and reagents are varied systematically, so this pair needn't be a known or workable etch. A star marks what is bound to the surface. Each gas is the one written molecule, though some would condense or form dimers, as those of Al and Ga do strongly. Plane-wave PAW DFT on slabs in the DFT code, with no zero-point terms. A learned potential proposed the structures, r²SCAN+rVV10 converged them, and any other method is a single point on those. This sort of step hasn't been checked against measurements on surfaces. RPBE has no dispersion term, so can put a state that dispersion binds, as it does a large adsorbed molecule, far too high. The methods' agreement is therefore also counted without it. A value “on a cluster” is a hybrid's on the slab, corrected to the named method on a cluster that is cut from it, and so isn't independent of that hybrid's. A search with twice the effort and another seed led DFT to a highest saddle or a product over 0.1 eV lower in 8 of 28 repeated cases (by up to 1.19 eV), and to another sort of outcome in 3. On bare oxides alone, it found a lower one in 4 of 7. Products in which the halogen has also taken the site of one of the surface's O weren't sought, so the series leave out the few that turned up. "}, {"for": ["bare MgO(100)", "bare amorphous Al₂O₃", "bare amorphous HfO₂", "bare bixbyite In₂O₃(111)", "bare bixbyite Y₂O₃(111)", "bare monoclinic HfO₂(-111)", "bare monoclinic ZrO₂(-111)", "bare rutile SnO₂(110)", "bare rutile TiO₂(110)", "bare wurtzite ZnO(10-10)", "bare α-Al₂O₃(0001)", "bare α-MoO₃(010)", "bare β-Ga₂O₃(010)"], "about": "A model of a step in thermal atomic layer etching. Materials and reagents are varied systematically, so this pair needn't be a known or workable etch. A star marks what is bound to the surface. Each gas is the one written molecule, though some would condense or form dimers, as those of Al and Ga do strongly. Plane-wave PAW DFT on slabs in the DFT code, with no zero-point terms. A learned potential proposed the structures, r²SCAN+rVV10 converged them, and any other method is a single point on those. This sort of step hasn't been checked against measurements on surfaces. RPBE has no dispersion term, so can put a state that dispersion binds, as it does a large adsorbed molecule, far too high. The methods' agreement is therefore also counted without it. A search with twice the effort and another seed led DFT to a highest saddle or a product over 0.1 eV lower in 8 of 28 repeated cases (by up to 1.19 eV), and to another sort of outcome in 3. On bare oxides alone, it found a lower one in 4 of 7. Products in which the halogen has also taken the site of one of the surface's O weren't sought, so the series leave out the few that turned up. "}], "members": [{"member": "amorphous SiO₂ with 1.4 free OH per nm²", "note": "O* + SiF₄ → O–SiF₃* + F*. The reacting Si is in a strained three-membered ring, so it's probably more reactive than most of a silica surface. It's on the prepared surface, which can rebuild to a lower form. It's to the product of this one path. Its own record lists a doubt. ", "r²SCAN+rVV10": -1.94, "CCSD(T) on a cluster": -1.84, "HSE06-D3(BJ)": -1.9, "rev-vdW-DF2": -1.58, "RPBE": -0.96, "ωB97M-V": -1.85}, {"member": "bare MgO(100)", "note": "O* + SiF₄ → O–SiF₃* + F*. In its lowest product the halogen has also taken the site of an O, so its value isn't this step's alone."}, {"member": "bare amorphous Al₂O₃", "note": "O* + SiF₄ → O–SiF₃* + F*. It's to the lowest product that was found, and not the path's own. In that product the ligand is mainly on another metal atom than the reacting one. Its own record lists a doubt.", "r²SCAN+rVV10": -2.74, "HSE06-D3(BJ)": -2.64, "rev-vdW-DF2": -2.42, "RPBE": -1.59, "ωB97M-V": -2.68}, {"member": "bare amorphous HfO₂", "note": "O* + SiF₄ → O–SiF₃* + F*. It's to the lowest product that was found, and not the path's own. Its own record lists a doubt.", "r²SCAN+rVV10": -3.0, "HSE06-D3(BJ)": -2.97, "rev-vdW-DF2": -2.56, "RPBE": -1.55, "ωB97M-V": -3.07}, {"member": "bare bixbyite In₂O₃(111)", "note": "O* + SiF₄ → O–SiF₃* + F*. It's to the lowest product that was found, and not the path's own. In that product the ligand is mainly on another metal atom than the reacting one. Its own record lists a doubt.", "r²SCAN+rVV10": -1.95, "HSE06-D3(BJ)": -1.87, "rev-vdW-DF2": -1.57, "RPBE": -0.9, "ωB97M-V": -2.0}, {"member": "bare bixbyite Y₂O₃(111)", "note": "O* + SiF₄ → O–SiF₃* + F*. It's to the lowest product that was found, and not the path's own. In that product the ligand is mainly on another metal atom than the reacting one. Its own record lists a doubt.", "r²SCAN+rVV10": -3.06, "HSE06-D3(BJ)": -3.04, "rev-vdW-DF2": -2.76, "RPBE": -2.09, "ωB97M-V": -3.18}, {"member": "bare monoclinic HfO₂(-111)", "note": "O* + SiF₄ → O–SiF₃* + F*. It's to the lowest product that was found, and not the path's own. In that product the ligand is mainly on another metal atom than the reacting one. Its own record lists a doubt.", "r²SCAN+rVV10": -2.41, "HSE06-D3(BJ)": -2.27, "rev-vdW-DF2": -1.98, "RPBE": -0.89, "ωB97M-V": -2.5}, {"member": "bare monoclinic ZrO₂(-111)", "note": "O* + SiF₄ → O–SiF₃* + F*. It's to the lowest product that was found, and not the path's own. In that product the ligand is mainly on another metal atom than the reacting one. Its own record lists a doubt.", "r²SCAN+rVV10": -2.36, "HSE06-D3(BJ)": -2.24, "rev-vdW-DF2": -1.96, "RPBE": -0.86, "ωB97M-V": -2.46}, {"member": "bare rutile SnO₂(110)", "note": "O* + SiF₄ → O–SiF₃* + F*. It's to the lowest product that was found, and not the path's own. Its own record lists a doubt. r²SCAN+rVV10 chose that product, and in RPBE the path's own is lower.", "r²SCAN+rVV10": -1.93, "HSE06-D3(BJ)": -1.87, "rev-vdW-DF2": -1.45, "ωB97M-V": -2.02}, {"member": "bare rutile TiO₂(110)", "note": "O* + SiF₄ → O–SiF₃* + F*. Its own record lists a doubt.", "r²SCAN+rVV10": -1.62, "HSE06-D3(BJ)": -1.62, "rev-vdW-DF2": -1.32, "RPBE": -0.41, "ωB97M-V": -1.69}, {"member": "bare wurtzite ZnO(10-10)", "note": "O* + SiF₄ → O–SiF₃* + F*. Its own record lists a doubt.", "r²SCAN+rVV10": -1.45, "HSE06-D3(BJ)": -1.38, "rev-vdW-DF2": -1.12, "RPBE": -0.44, "ωB97M-V": -1.53}, {"member": "bare α-Al₂O₃(0001)", "note": "O* + SiF₄ → O–SiF₃* + F*. Its own record lists a doubt.", "r²SCAN+rVV10": -3.29, "HSE06-D3(BJ)": -3.18, "rev-vdW-DF2": -3.02, "RPBE": -2.08, "ωB97M-V": -3.26}, {"member": "bare α-MoO₃(010)", "note": "O* + SiF₄ → O–SiF₃* + F*. HSE06-D3(BJ) is less sure here. Its own record lists a doubt.", "r²SCAN+rVV10": 0.49, "HSE06-D3(BJ)": 0.75, "rev-vdW-DF2": 0.68, "RPBE": 1.52, "ωB97M-V": 0.71}, {"member": "bare β-Ga₂O₃(010)", "note": "O* + SiF₄ → O–SiF₃* + F*. It's on the prepared surface, which can rebuild to a lower form. It's to the lowest product that was found, and not the path's own. Its own record lists a doubt.", "r²SCAN+rVV10": -2.64, "HSE06-D3(BJ)": -2.6, "rev-vdW-DF2": -2.15, "RPBE": -1.48, "ωB97M-V": -2.66}]}]}